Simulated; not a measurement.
{"property": "how strain changes a point defect's energies", "host": "β-Ga2O3", "formula": "Ga2O3", "defect": "Se on a site of O", "symbol": "Se_O", "method": "Plane-wave PAW DFT, in a supercell of 170 sites with one k-point away from Γ, Gaussian smearing of 0.01 eV and no symmetry, at 0 K and without vibrations, dispersion or spin–orbit coupling. Each charge starts from its own lowest site, structure and spin, which a search of many sites, rebonded shapes and random moves had found in r²SCAN and HSE06, without strain. HSE06 relaxed the atoms to 0.005 eV/Å without strain, and to 0.01 at each strain of the series. DD-r²SCAN and r²SCAN each moved the atoms again, without strain. Each method has its own lattice and elastic constants, and its cutoff's middle is 510 eV in HSE06, 570 eV in DD-r²SCAN and 570 eV in r²SCAN. DD-r²SCAN is a dielectric-dependent global hybrid on r²SCAN, whose 26.5% of exact exchange is the inverse of r²SCAN's optical permittivity. G₀W₀ gives only the slope of the host's gap, on r²SCAN's orbitals and lattice and among 4×2×2 k-points, and warned that its gap or screening isn't converged. Each relaxed cell was searched for lower electronic states. A strained one starts from the unstrained structure and magnetic order, so another form may come lower under strain. Dipoles come from the stress less the perfect supercell's, averaged over the defect's own symmetry. Charged formation energies have Kumagai and Oba's correction, with r²SCAN's static permittivity and its slope in the strain. Their dipoles take the band edge's own slope, in place of the program's estimated offset.", "known_error": "Against measurements, and as a share of their mean size, HSE06 missed the volumes of 12 dopants in Si, Ge, GaAs and diamond by 20% on average, the pressure shifts of 16 levels in Si, Ge, GaAs and InP by 19%, and the traceless dipoles of 6 defects in Si and diamond by 26%, with every clear sign right. Most of those levels' shifts are largely the band's own. No other host was checked, and so no oxide or nitride.", "definitions": "Strain and stress are positive in tension. The conventional cell's a lies along x and its b in the plane of x and y, and tensors are listed as xx, yy, zz, yz, xz and xy. The elastic dipole is minus the formation energy's slope in the strain, with the atoms' chemical potentials fixed. The relaxation volume is that energy's slope in the pressure, where 1 Å³ is 6.24 meV/GPa. It's the crystal's change of volume at a fixed number of sites. An atom's listed neighbours are only its nearest, and may leave out bonds that are over about a tenth longer. A charged defect's values depend on where its electrons go, and have the Fermi level tied to the valence band's top unless they name the conduction band. Where a strain splits either edge, dipoles and slopes take its mean, while the series takes the highest valence state and the lowest conduction one. Under biaxial strain the crystal is a film on the named plane with a free face, and under uniaxial stress a bar along the named direction with free sides, both by linear elasticity. The values hold only for the printed form and its copies under the host's symmetry. Any form on an unlike site or along an unlike bond wasn't strained, though it can lie close in energy and have slopes of the other sign.", "notes": ["By the search it can also take the charge +4 and +6, at which it wasn't strained."], "host_crystal": {"space_group": "C2/m", "a_b_c_Å": {"HSE06": [12.279, 3.042, 5.808], "DD-r²SCAN": [12.163, 3.017, 5.77], "r²SCAN": [12.256, 3.04, 5.809]}, "β_in_HSE06_degrees": 103.8, "volume_per_atom_Å3": {"HSE06": 10.53, "DD-r²SCAN": 10.28, "r²SCAN": 10.51}, "bulk_modulus_GPa": {"HSE06": 181, "DD-r²SCAN": 197, "r²SCAN": 181}, "elastic_constants_in_HSE06_GPa": {"C11": 246, "C12": 127, "C13": 135, "C15": -19, "C22": 357, "C23": 81, "C25": 14, "C33": 358, "C35": 8, "C44": 52, "C46": 18, "C55": 76, "C66": 99}, "band_gap_eV": {"HSE06": 4.19, "DD-r²SCAN": 5.74, "r²SCAN": 3.02}, "gap_under_pressure_meV_per_GPa": {"HSE06": 46.3, "DD-r²SCAN": 44.7, "r²SCAN": 45.0, "G₀W₀": 53.8}, "dipole_to_add_per_unit_charge_for_the_conduction_band_in_HSE06_eV": [8.4, 7.8, 9.0, 0.0, -0.6, 0.0]}, "states": [{"charge": 2, "net_spin_μB": 0, "structure_in_HSE06": {"point_group_within_0.1_Å": "1", "in_words": "One Se has 1 O at 1.83 Å and 2 Ga at 2.35 to 2.43 Å, and lies 0.67 Å from a site of O, which in the perfect crystal has 3 neighbours at a mean 1.91 Å. The host's other largest moves are O by 0.69 Å and Ga by 0.63 Å.", "nearest_atoms_Å": ["Se 0.00 0.00 0.00", "O 1.52 -0.87 -0.53", "Ga -1.21 0.15 -2.02", "Ga -0.93 -1.51 1.66"]}, "Bader_charges_and_volumes_in_HSE06": "Se +0.01 e and 19.3 Å³; the perfect host's Ga +2.01 e and 7.7 Å³; the perfect host's O -1.34 e and 12.4 Å³", "elastic_dipole_eV": {"HSE06": [9.1, 17.9, 22.8, 1.2, 4.1, 4.9], "DD-r²SCAN": [10.0, 19.1, 24.0, 1.0, 4.6, 5.3], "r²SCAN": [8.9, 17.5, 22.4, 1.0, 3.9, 5.0]}, "relaxation_volume_Å3": {"HSE06": 13.7, "DD-r²SCAN": 13.4, "r²SCAN": 13.4}, "relaxation_volume_with_the_Fermi_level_at_the_conduction_band_Å3": {"HSE06": 28.5, "DD-r²SCAN": 27.7, "r²SCAN": 27.8}, "slopes_of_the_formation_energy": {"meV_per_%_of_biaxial_strain": {"(0 0 1)": {"HSE06": -137, "DD-r²SCAN": -146, "r²SCAN": -130}}, "meV_per_%_of_strain_under_uniaxial_stress": {"[1 0 0]": {"HSE06": 20, "DD-r²SCAN": 17, "r²SCAN": 21}}}}, {"charge": 0, "net_spin_μB": 0, "structure_in_HSE06": {"point_group_within_0.1_Å": "m", "in_words": "One Se has 3 Ga at 2.28 to 2.36 Å, and lies 0.50 Å from a site of O, which in the perfect crystal has 3 neighbours at a mean 1.91 Å. The host's other largest moves are Ga by 0.40 Å.", "nearest_atoms_Å": ["Se 0.00 0.00 0.00", "Ga -1.07 0.00 -2.01", "Ga -0.87 -1.66 1.44", "Ga -0.87 1.66 1.43"]}, "Bader_charges_and_volumes_in_HSE06": "Se -0.87 e and 22.0 Å³", "elastic_dipole_eV": {"HSE06": [14.2, 16.4, 23.0, 0.0, -0.3, 0.0], "DD-r²SCAN": [15.4, 18.0, 24.8, 0.0, -0.4, 0.0], "r²SCAN": [14.7, 16.8, 23.1, 0.0, -0.3, 0.0]}, "relaxation_volume_Å3": {"HSE06": 15.3, "DD-r²SCAN": 15.1, "r²SCAN": 15.5}, "slopes_of_the_formation_energy": {"meV_per_%_of_biaxial_strain": {"(0 0 1)": {"HSE06": -165, "DD-r²SCAN": -177, "r²SCAN": -169}}, "meV_per_%_of_strain_under_uniaxial_stress": {"[1 0 0]": {"HSE06": -19, "DD-r²SCAN": -20, "r²SCAN": -20}}}}], "levels": [{"transition": "(+2/0)", "above_the_valence_band_eV": {"HSE06": 1.7, "DD-r²SCAN": 2.34, "r²SCAN": 0.81}, "growth_of_its_distance_from_the_valence_band_meV_per_GPa": {"HSE06": 5, "DD-r²SCAN": 6, "r²SCAN": 7}, "growth_of_its_distance_from_the_conduction_band_meV_per_GPa": {"HSE06": 41, "DD-r²SCAN": 39, "r²SCAN": 38}}], "agreement_of_the_methods": "Each of the defect's volumes and slopes has 3 methods. Of the 9 that aren't close to zero, they agree on every sign, and their range is a median 7% of the largest size. They agree on the order of the charges' volumes.", "series_in_HSE06": {"hydrostatic_pressure": {"volume_change_%": [-1.5, 0.0, 1.5], "pressure_GPa": [2.8, 0.0, -2.63], "band_gap_eV": [4.316, 4.19, 4.065], "charge_+2": {"change_in_formation_energy_meV": [234, 0, -234], "the_same_at_the_conduction_band_meV": [485, 0, -484], "mean_distance_from_Se_to_its_1_nearest_O_Å": [1.832, 1.832, 1.832]}, "charge_0": {"change_in_formation_energy_meV": [263, 0, -255], "mean_distance_from_Se_to_its_3_nearest_Ga_Å": [2.323, 2.332, 2.341]}, "(+2/0)_above_the_valence_band_eV": [1.712, 1.698, 1.687]}, "biaxial_strain_on_(0 0 1)": {"strain_%": [-2.0, -1.0, 0.0, 1.0, 2.0], "stress_GPa": [-7.17, -3.62, 0.0, 3.62, 7.17], "volume_change_per_unit_strain": 1.39, "band_gap_eV": [4.386, 4.293, 4.19, 4.038, 3.861], "rise_of_the_valence_top_beyond_its_mean_slope_meV": [-2, -1, 0, 41, 98], "charge_+2": {"change_in_formation_energy_meV": [273, 135, 0, -54, -77], "the_same_at_the_conduction_band_meV": [664, 340, 0, -358, -735], "mean_distance_from_Se_to_its_1_nearest_O_Å": [1.836, 1.833, 1.832, 1.831, 1.83]}, "charge_0": {"change_in_formation_energy_meV": [346, 168, 0, -163, -324], "mean_distance_from_Se_to_its_3_nearest_Ga_Å": [2.327, 2.329, 2.332, 2.335, 2.338]}, "(+2/0)_above_the_valence_band_eV": [1.734, 1.715, 1.698, 1.643, 1.574]}, "uniaxial_stress_along_[1 0 0]": {"strain_%": [-1.0, 0.0, 1.0], "stress_GPa": [-1.6, 0.0, 1.59], "volume_change_per_unit_strain": 0.39, "band_gap_eV": [4.221, 4.19, 4.157], "charge_+2": {"change_in_formation_energy_meV": [-23, 0, 26], "the_same_at_the_conduction_band_meV": [39, 0, -40], "mean_distance_from_Se_to_its_1_nearest_O_Å": [1.831, 1.832, 1.832]}, "charge_0": {"change_in_formation_energy_meV": [19, 0, -19], "mean_distance_from_Se_to_its_3_nearest_Ga_Å": [2.333, 2.332, 2.33]}, "(+2/0)_above_the_valence_band_eV": [1.719, 1.698, 1.675]}}, "run_times": ["HSE06 relaxation and search for lower states of the perfect supercell, in the DFT code (170 atoms): 29 s on one H200.", "HSE06 relaxation and search for lower states, in the DFT code, 2 runs (170 atoms): 51 to 62 s each on one H100.", "HSE06 relaxations and searches for lower states under strain of the perfect supercell, in the DFT code, 2 runs (170 atoms): 53 to 57 s each on one H200.", "HSE06 relaxations and searches for lower states under strain of the perfect supercell, in the DFT code (170 atoms): 91 s on one H100.", "HSE06 relaxations and searches for lower states under strain, in the DFT code, 2 runs (170 atoms): 227 to 233 s each on one H100.", "DD-r²SCAN relaxation and search for lower states of the perfect supercell, in the DFT code (170 atoms): 42 s on one H200.", "DD-r²SCAN relaxation and search for lower states, in the DFT code, 2 runs (170 atoms): 45 to 53 s each on one H100.", "r²SCAN relaxation and search for lower states of the perfect supercell, in the DFT code (170 atoms): 139 s on 8 vCPUs (AMD EPYC).", "r²SCAN relaxation and search for lower states, in the DFT code, 2 runs (170 atoms): 224 to 545 s each on 8 vCPUs (Intel Xeon)."]}